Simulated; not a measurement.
{"series": "Crystals of F and Ir", "what_changes": "the composition, and with it the structure", "about": "These values are gathered from the members' own records, and the series may have further members that aren't given here. A pair of members is compared in the methods that have both. The methods disagree on it if two put it in opposite orders, each by more than any stated margin, and it's otherwise too close to tell if one is within that margin. Signs are counted likewise. A percentage is null where the mean size is within the margin. Agreement between methods doesn't show that they're right.", "quantities": [{"quantity": "the static energy of formation from the elements, in eV an atom", "methods_and_checks": ["Plane-wave PAW DFT, with no Hubbard U or spin–orbit coupling. rev-vdW-DF2 made the structures, and the other functionals are single points on those. Each energy had a search for lower electronic states, and is extrapolated to no smearing. optB88-vdW is close kin to rev-vdW-DF2, so their agreement shows little, and RPBE has no dispersion, which leaves layered and molecular crystals strained or unbound. F is counted from the free molecule. This sort of solid hasn't been checked against measurements here."], "members": [{"member": "IrF6 in Pnma (62)", "rev-vdW-DF2": -1.522, "r²SCAN+rVV10": -1.647, "optB88-vdW": -1.586, "RPBE": -1.428}, {"member": "IrF4 in Fdd2 (43)", "rev-vdW-DF2": -1.431, "r²SCAN+rVV10": -1.595, "optB88-vdW": -1.52, "RPBE": -1.271}, {"member": "IrF3 in R-3c (167)", "rev-vdW-DF2": -1.343, "r²SCAN+rVV10": -1.55, "optB88-vdW": -1.451, "RPBE": -1.148}], "agreement": {"margin": 0.01, "all methods": {"on_each_member's_sign": {"agree": 3, "disagree": 0}, "on_each_pair's_order": {"agree": 3, "disagree": 0}}, "r²SCAN+rVV10 against rev-vdW-DF2": {"on_each_member's_sign": {"agree": 3, "disagree": 0}, "on_each_pair's_order": {"agree": 3, "disagree": 0}, "mean_difference": -0.165, "mean_absolute_difference_as_percent_of_the_mean_size": 11.5, "mean_absolute_difference_in_changes_between_members_as_percent_of_their_mean_size": 45.8}, "optB88-vdW against rev-vdW-DF2": {"on_each_member's_sign": {"agree": 3, "disagree": 0}, "on_each_pair's_order": {"agree": 3, "disagree": 0}, "mean_difference": -0.087, "mean_absolute_difference_as_percent_of_the_mean_size": 6.1, "mean_absolute_difference_in_changes_between_members_as_percent_of_their_mean_size": 24.6}, "RPBE against rev-vdW-DF2": {"on_each_member's_sign": {"agree": 3, "disagree": 0}, "on_each_pair's_order": {"agree": 3, "disagree": 0}, "mean_difference": 0.15, "mean_absolute_difference_as_percent_of_the_mean_size": 10.5, "mean_absolute_difference_in_changes_between_members_as_percent_of_their_mean_size": 56.4}}}]}